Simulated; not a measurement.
{"formula": "Sr2TaN3", "space_group": "Cmc2_1", "property": "Bader charges", "method": {"name": "r²SCAN, with Bader's analysis of the density", "program": "our DFT code", "known_error": "In our tests on over 100 crystals, our DFT code's and VASP's mean charges of an element differed by 0.01 e in the median, and by about 0.3 e at most, in perchlorates, where our DFT code's match a calculation with all the electrons."}, "notes": ["Sites are numbered by element in the order of the structure's list, and are given only where an element's atoms differ by 0.05 e or more.", "A Bader charge is not an oxidation state: in a salt it's usually smaller, and in an alloy it also counts how the atoms share the space.", "Our own script averages the atoms' charges, and gives any maximum of the density on a bond between two like atoms of a non-metal or metalloid to those atoms.", "The values leave out spin–orbit coupling.", "The remaining notes are on the crystal's structure and ground state.", "The gap in r²SCAN is typically 20 to 30% too narrow, by our tests."], "structure": {"cell": {"a": 11.783, "b": 6.869, "c": 5.579}, "sites": [["Sr", "8b", 0.1612, 0.1703, 0], ["Ta", "4a", 0, 0.345, 0.4732], ["N", "4a", 0, 0.3933, 0.1271], ["N", "8b", 0.1366, 0.198, 0.5318]], "relaxed_in": "r²SCAN", "starting_structure": "a guess, made by putting other elements into another crystal's structure, and relaxing or resizing it with learned potentials"}, "values": {"mean_charges_e": {"Sr": 1.49, "Ta": 2.4, "N": -1.79}, "charges_of_unlike_sites_e": {"N1": -1.76, "N2": -1.81}, "mean_basin_volumes_Å3": {"Sr": 19.2, "Ta": 12.9, "N": 20.5}}, "ground_state": {"method": "r²SCAN", "program": "our DFT code", "energy_above_hull_meV_per_atom": 0, "magnetic_order": "none"}, "run_times": {"this_property": ["Our DFT code, r²SCAN single point with Bader charges (12 atoms, 160 k-points): 26 s on 4 vCPUs (AMD EPYC)."]}}